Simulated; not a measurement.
{"series": "Slip in NbAs-type NbP", "what_changes": "the fault or slip", "about": "These values are gathered from the members' own records, and the series may have further members that aren't given here. A pair of members is compared in the methods that have both. The methods disagree on it if two put it in opposite orders, each by more than any stated margin, and it's otherwise too close to tell if one is within that margin. Signs are counted likewise. A percentage is null where the mean size is within the margin. Agreement between methods doesn't show that they're right.", "quantities": [{"quantity": "the highest energy on the straight path, in mJ/m²", "methods_and_checks": ["r²SCAN relaxed a member in the DFT code, with plane waves and PAW, and any other functional is a single point on that structure, scaled to its own volume but for HSE06 and TASK. The energy of slip hasn't been checked against measurements."], "members": [{"member": "slip by [0 1 0] on (0 0 1)", "r2SCAN": 2255.0, "PBEsol": 2128.0, "RPBE": 2039.0, "LDA": 2173.0}, {"member": "slip by [1 -1 0] on (0 0 1)", "r2SCAN": 1603.0, "PBEsol": 1669.0, "RPBE": 1483.0, "LDA": 1703.0}, {"member": "slip by [1 -1 0] on (1 1 2)", "r2SCAN": 3018.0, "PBEsol": 2973.0, "RPBE": 2732.0, "LDA": 3029.0}, {"member": "slip by [1 0 0] on (0 1 0)", "r2SCAN": 2510.0, "PBEsol": 2689.0, "RPBE": 2336.0, "LDA": 2755.0}], "agreement": {"margin": 5.0, "all methods": {"on_each_member's_sign": {"agree": 4, "disagree": 0}, "on_each_pair's_order": {"agree": 6, "disagree": 0}}, "PBEsol against r2SCAN": {"on_each_member's_sign": {"agree": 4, "disagree": 0}, "on_each_pair's_order": {"agree": 6, "disagree": 0}, "mean_difference": 18.2, "mean_absolute_difference_as_percent_of_the_mean_size": 4.4, "mean_absolute_difference_in_changes_between_members_as_percent_of_their_mean_size": 22.9}, "RPBE against r2SCAN": {"on_each_member's_sign": {"agree": 4, "disagree": 0}, "on_each_pair's_order": {"agree": 6, "disagree": 0}, "mean_difference": -199.0, "mean_absolute_difference_as_percent_of_the_mean_size": 8.5, "mean_absolute_difference_in_changes_between_members_as_percent_of_their_mean_size": 12.0}, "LDA against r2SCAN": {"on_each_member's_sign": {"agree": 4, "disagree": 0}, "on_each_pair's_order": {"agree": 6, "disagree": 0}, "mean_difference": 68.5, "mean_absolute_difference_as_percent_of_the_mean_size": 4.7, "mean_absolute_difference_in_changes_between_members_as_percent_of_their_mean_size": 23.8}}}]}